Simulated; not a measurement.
{"material": "Pm-3m LaPd₃(110) on R-3c LaAlO₃(11-20)", "family": "metals on semiconductors and insulators", "design": {"substrate": "LaAlO3", "film": "LaPd3", "fit": 1}, "method": "One abrupt interface between two stoichiometric slabs in vacuum, at 0 K, with the film strained to the substrate. Indices are on the axes of each space group's standard setting. Each crystal was relaxed beforehand in r²SCAN+rVV10 in VASP. The learned potential PET-MAD ranked its faces and endings, and with D3 chose the arrangement, and but for magnetic metals and some other magnets set the film's thinning and inner displacements and each slab's far face, which DFT holds as they are. r²SCAN+rVV10 in our DFT code (PAW, 480 eV, dipole correction) relaxed up to 6 Å on each side of the interface, and the same atoms of each slab alone, for up to three pairs of endings. The values are those of the pair with the highest work of separation less the cost of its two cuts, which is the potential's less what the bare slabs gain in DFT. Band edges are those of the unstrained bulk crystals in HSE06, plus any spin–orbit shift from r²SCAN in VASP, lined up by the atoms' potentials in each slab's middle, and followed to the interface along any field there.", "check_against_measurements": {"summary": "The barriers were compared with published measurements on 249 pairs, whatever face was measured and with a pair's two barriers related by its measured gap, and were 0.45 eV off for electrons and 0.53 for holes (root mean square), with the largest misses on wide gaps. Their differences between two substrates under one metal beat predicting none, though for electrons only narrowly without the gaps of over 5 eV, but those between two metals on one substrate didn't: they were 0.44 eV off against 0.38, though 70% of those measured at 0.2 eV or more had the right sign. The works were compared with those of 62 pairs, mostly from liquid drops on ceramics or glass and then raised by 28% (the median by which the solid metals' calculated surface energies exceed their liquids' measured surface tensions), and were 0.76 J/m² too high on average, most of all on nitrides, SiC and diamond, and their differences were worse than predicting none (1.04 against 0.54 J/m²). The dipole is unchecked. Where two metals' barriers were calculated to differ by 0.65 eV or more, the measured difference was typically a third of that, so a ranking of metals is the calculation's, and may not hold in real contacts. The 25 electron barriers that were calculated at 0.6 eV or less, with 1.5 eV or more for holes, were 0.5 eV too low on average. About a fifth of the library was added after this comparison: most of its magnets, ordered alloys and semimetals, every crystal of over 24 atoms, and those with Pr, Nd or a noble gas. Eleven electron barriers with those metals, seven of them Cr's, were then 0.77 eV off, or 0.43 without Cr on BN, which was 2.2 eV too low. Three more were stopped unfinished.", "properties": {"electron barrier": {"bar": "missed, with an error in a change of substrate of 0.63 eV, against a bar of 0.40 and 1.31 for predicting no change", "least_change_taken_as_resolved": "0.65 eV"}, "hole barrier": {"bar": "missed, with an error in a change of substrate of 0.80 eV, against a bar of 0.40 and 1.71 for predicting no change", "least_change_taken_as_resolved": "0.8 eV"}}, "failed": {"a barrier's change between two metals on one substrate": "an error of 0.44 eV, against a bar of 0.40 and 0.38 for predicting no change", "work of separation": "an error in a change of 1.04 J/m², against a bar of 0.45 and 0.54 for predicting no change"}}, "known_limit": "Against measurements of liquid metals on crystals with a gap, this method's works of separation did worse than predicting no change. They are those of ideal, clean faces, and can be many times the measured ones, above all on diamond, SiC and nitrides.", "warnings": ["Nothing tests how far the two crystals would react in time, or whether this interface could be grown. Other faces, endings or oxygen contents can give very different values."], "caution": "Some of these results are doubtful; see the notes after them.", "substrate": {"formula": "LaAlO3", "space_group": "R-3c", "lattice_lengths_A": [5.35, 5.35, 13.066], "face": "(11-20)", "cells_in_the_ending": 1, "outer_planes_before_relaxing": "O₂, La₂Al₂O at 1.2 Å, O at 1.4 Å, O₄ at 2.6 Å (the cut goes through a plane of O₄, and leaves it partly filled, with O₂)", "on_the_relaxed_bare_face": "each element's outermost atom lies at a depth of 0.0 Å for O, 0.9 Å for La and 1.1 Å for Al", "hse06_gap_eV": 5.24, "r2scan_rvv10_gap_without_spin_orbit_coupling_eV": 4.34, "spin_orbit_coupling_included": true, "bare_ionisation_energy_eV": 7.54, "bare_electron_affinity_eV": 2.3}, "film": {"formula": "LaPd3", "space_group": "Pm-3m", "lattice_lengths_A": [4.184, 4.184, 4.184], "face": "(110)", "cells_in_the_ending": 1, "outer_planes_before_relaxing": "Pd₂, LaPd at 1.5 Å, Pd₂ at 3.0 Å", "on_the_relaxed_bare_face": "each element's outermost atom lies at a depth of 0.0 Å for Pd and 1.0 Å for La", "note": "The lattice lengths are the unstrained crystal's, and the bare levels the strained film's.", "bare_work_function_eV": 4.17}, "fit": "3 cells of LaPd₃(110) on 2 of LaAlO₃(11-20), with [1-11] along [2-201], in 80.7 Å² and 188 atoms; the film is strained by +4.4% and +4.1% in the plane and −2.9% along its normal", "values": {"electron_barrier_eV": 1.73, "hole_barrier_eV": 3.52, "work_of_separation_J_per_m2": 1.47, "shortest_distance_across_A": 2.32, "interface_dipole_eV": 0.14}, "standard_errors": {"work_of_separation_J_per_m2": 0.03, "electron_barrier_eV": 0.21, "hole_barrier_eV": 0.21, "interface_dipole_eV": 0.11, "shortest_distance_across_A": 0.04}, "definitions": {"electron_barrier_eV": "The substrate's conduction edge less the Fermi level.", "hole_barrier_eV": "The Fermi level less the substrate's valence edge.", "work_of_separation_J_per_m2": "The energy to part the interface into two relaxed slabs, with the film still strained.", "shortest_distance_across_A": "The shortest distance between an atom of the substrate and one of the film.", "interface_dipole_eV": "How far joining raises the film's levels against the substrate's, from where a common vacuum level puts them.", "standard_errors": "Rough allowances for tied endings, a field in a slab, charge in r²SCAN's bands or a semimetal's gap on the k-mesh. They aren't statistical, and leave out the method's own error."}, "search": ["the learned potential PET-MAD, with D3's dispersion, relaxed 80 placings of 9 pairs of endings, and has a work of separation of 1.55 J/m² for this one", "LaAlO₃ ends, before relaxing and in one cell of its face, in O₂, La₂Al₂O at 1.2 Å, O at 1.4 Å, O₄ at 2.6 Å (the cut goes through a plane of O₄, and leaves it partly filled, with O₂)", "LaPd₃ ends, before relaxing and in one cell of its face, in Pd₂, LaPd at 1.5 Å, Pd₂ at 3.0 Å"], "other_endings": ["in the same DFT with LaPd₃ ending in Pd, LaPd at 1.5 Å, Pd₂ at 3.0 Å (the cut goes through a plane of Pd₂, and leaves it partly filled, with Pd), which ranks 0.00 J/m² behind: electron barrier 1.31 eV, hole barrier 3.94 eV, dipole −0.08 eV and work of separation 1.41 J/m², with a bare work function of 3.52 eV for LaPd₃ and Pd–O nearest across (its joined cell's furthest atom, of Pd, moved 1.87 Å; less sure, for a rearranged joined cell and a rearranged bare slab)", "in the same DFT with LaAlO₃ ending in O₂, La₂Al₂O at 1.4 Å, O at 1.6 Å, O₄ at 2.8 Å (the cut goes through a plane of O₄, and leaves it partly filled, with O₂) and LaPd₃ ending in Pd, LaPd at 1.5 Å, Pd₂ at 3.0 Å (the cut goes through a plane of Pd₂, and leaves it partly filled, with Pd), which ranks 0.13 J/m² behind: electron barrier 1.33 eV, hole barrier 3.92 eV, dipole +0.00 eV and work of separation 1.44 J/m², with a bare ionisation energy of 7.44 eV for LaAlO₃, a bare work function of 3.52 eV for LaPd₃ and Pd–O nearest across (its joined cell's furthest atom, of Pd, moved 2.23 Å; less sure, for a rearranged joined cell and a rearranged bare slab)", "another pair of endings ties with the first, in this ranking or in the potential's alone, so its values could have come first"], "bonding": "shortest distance across 2.32 Å (Pd–O, the film's atom first); contacts within 1.17 times their covalent radii and 0.7 Å of both atoms' shortest: Pd–O 3.7 per nm² at 2.32–2.34 Å, La–O 2.5 per nm² at 2.40–2.41 Å, Pd–Al 2.5 per nm² at 2.90–3.00 Å, Pd–La 8.7 per nm² at 2.93–3.53 Å, La–La 1.2 per nm² at 3.76 Å", "structure": {"cell_A": [[-0.02, 7.558, 0.0], [-10.679, 0.0, 0.0], [0.0, 0.0, 43.2]], "symbols": "O O O La La Al Al O O O O O O La La Al Al O O O O O O La La Al Al O O O O O O La La Al Al O O O O O O La La Al Al O O O O O O La La Al Al O O O O O O La La Al Al O O O O O O La La Al Al O O O O O O La La Al Al O O O O O O La La Al Al O O O O O O La La Al Al O O O O O O La La Al Al O O O O O O La La Al Al O O O O O O La La Al Al O O O La Pd Pd Pd La Pd Pd Pd La Pd Pd Pd La Pd Pd Pd La Pd Pd Pd La Pd Pd Pd La Pd Pd Pd La Pd Pd Pd La Pd Pd Pd La Pd Pd Pd La Pd Pd Pd La Pd Pd Pd", "substrate_atoms": 140, "positions_from_the_learned_potential_A": [[-3.68, 3.76, 6.95], [-1.68, 0.02, 6.96], [-10.69, 5.67, 7.86], [-2.69, 5.67, 7.88], [-2.68, 1.89, 7.92], [-0.23, 7.54, 8.05], [-10.48, 3.8, 8.05], [-10.68, 1.89, 7.99], [-1.45, 3.82, 9.06], [-3.92, 7.51, 9.07], [-1.21, 7.5, 9.56], [-4.16, 3.83, 9.56], [-2.67, 1.89, 10.54], [-10.68, 1.89, 10.65], [-10.69, 5.67, 10.67], [-2.68, 3.77, 10.64], [-2.67, 0.01, 10.65], [-2.69, 5.67, 10.74], [-4.12, 0.08, 11.86], [-1.23, 3.7, 11.86], [-3.88, 3.69, 12.13], [-1.47, 0.09, 12.13], [-0.02, 5.67, 13.17], [-2.68, 5.67, 13.32], [-2.67, 1.89, 13.32], [-0.02, 7.56, 13.32], [-0.01, 3.78, 13.32], [-0.01, 1.89, 13.47], [-1.42, 3.89, 14.58], [-3.95, 7.45, 14.58], [-1.28, 7.45, 14.73], [-4.09, 3.89, 14.73], [-2.67, 1.89, 15.85], [-0.01, 1.89, 16.0], [-0.02, 5.67, 16.0], [-2.68, 3.78, 16.0], [-2.69, 7.56, 16.0], [-2.68, 5.67, 16.15], [-4.08, 0.11, 17.26], [-1.27, 3.67, 17.26], [-3.94, 3.67, 17.41], [-1.41, 0.11, 17.41], [-0.02, 5.67, 18.52], [-2.68, 5.67, 18.67], [-2.67, 1.89, 18.67], [-0.02, 7.56, 18.67], [-0.01, 3.78, 18.67], [-0.01, 1.89, 18.82], [-1.45, 3.87, 19.9], [-3.92, 7.47, 19.9], [-1.25, 7.47, 20.13], [-4.12, 3.86, 20.14], [-2.68, 1.89, 21.23], [-0.03, 1.89, 21.33], [-0.02, 5.66, 21.34], [-2.68, 3.77, 21.36], [-2.67, 0.01, 21.36], [-2.69, 5.67, 21.47], [-4.12, 0.06, 22.51], [-1.23, 3.71, 22.52], [-3.91, 3.69, 22.93], [-1.46, 0.1, 22.92], [-10.68, 5.68, 23.92], [-2.69, 5.67, 23.99], [-2.68, 1.9, 24.25], [-5.25, 7.54, 23.94], [-0.12, 3.81, 23.98], [-5.36, 1.85, 24.15], [-1.59, 3.88, 25.11], [-3.82, 7.44, 25.14], [-9.02, 3.76, 6.95], [-7.02, 0.02, 6.96], [-5.35, 5.67, 7.86], [-8.03, 5.67, 7.88], [-8.02, 1.89, 7.92], [-5.57, 7.54, 8.05], [-5.14, 3.8, 8.05], [-5.34, 1.89, 7.99], [-6.79, 3.82, 9.06], [-9.26, 7.51, 9.07], [-6.55, 7.5, 9.56], [-9.5, 3.83, 9.56], [-8.01, 1.89, 10.54], [-5.34, 1.89, 10.65], [-5.35, 5.67, 10.67], [-8.02, 3.77, 10.64], [-8.01, 0.01, 10.65], [-8.03, 5.67, 10.74], [-9.46, 0.08, 11.86], [-6.57, 3.7, 11.86], [-9.22, 3.69, 12.13], [-6.81, 0.09, 12.13], [-5.35, 5.67, 13.17], [-8.02, 5.67, 13.32], [-8.01, 1.89, 13.32], [-5.36, 7.56, 13.32], [-5.35, 3.78, 13.32], [-5.34, 1.89, 13.47], [-6.76, 3.89, 14.58], [-9.29, 7.45, 14.58], [-6.62, 7.45, 14.73], [-9.43, 3.89, 14.73], [-8.01, 1.89, 15.85], [-5.34, 1.89, 16.0], [-5.35, 5.67, 16.0], [-8.02, 3.78, 16.0], [-8.03, 7.56, 16.0], [-8.02, 5.67, 16.15], [-9.42, 0.11, 17.26], [-6.61, 3.67, 17.26], [-9.28, 3.67, 17.41], [-6.75, 0.11, 17.41], [-5.35, 5.67, 18.52], [-8.02, 5.67, 18.67], [-8.01, 1.89, 18.67], [-5.36, 7.56, 18.67], [-5.35, 3.78, 18.67], [-5.34, 1.89, 18.82], [-6.79, 3.86, 19.89], [-9.26, 7.47, 19.89], [-6.6, 7.48, 20.11], [-9.45, 3.86, 20.11], [-8.01, 1.89, 21.25], [-5.33, 1.9, 21.32], [-5.36, 5.67, 21.33], [-8.01, 3.78, 21.32], [-8.04, 7.56, 21.33], [-8.02, 5.67, 21.42], [-9.5, 0.07, 22.48], [-6.54, 3.71, 22.48], [-9.27, 3.72, 22.84], [-6.77, 0.05, 22.85], [-5.38, 5.67, 23.94], [-8.02, 5.65, 23.96], [-8.02, 1.89, 23.99], [-10.57, 7.55, 24.01], [-5.49, 3.78, 24.02], [-10.68, 1.92, 24.15], [-7.05, 3.76, 25.02], [-8.98, 0.01, 25.01], [-2.81, 1.92, 36.25], [-1.05, 4.43, 36.07], [-3.75, 4.37, 34.92], [-1.9, 7.01, 34.92], [-1.05, 4.44, 33.36], [-2.82, 1.91, 33.47], [-1.94, 6.96, 31.97], [-3.71, 4.43, 31.97], [-2.81, 1.92, 30.52], [-1.06, 4.43, 30.5], [-3.65, 4.51, 29.17], [-2.0, 6.91, 29.14], [-1.11, 4.44, 27.37], [-2.83, 1.91, 27.75], [-1.7, 7.32, 26.42], [-4.06, 4.03, 26.49], [-6.38, 4.44, 36.25], [-4.61, 6.95, 36.07], [-7.32, 6.89, 34.92], [-5.44, 1.97, 34.92], [-4.61, 6.95, 33.36], [-6.38, 4.43, 33.47], [-5.48, 1.92, 31.97], [-7.28, 6.95, 31.97], [-6.36, 4.44, 30.5], [-4.57, 6.96, 30.5], [-7.17, 6.99, 29.22], [-5.49, 1.87, 29.14], [-4.59, 6.91, 27.37], [-6.43, 4.55, 27.73], [-5.62, 1.82, 26.45], [-7.57, 6.94, 26.6], [-9.94, 6.96, 36.25], [-8.16, 1.91, 36.07], [-0.19, 1.85, 34.92], [-9.01, 4.49, 34.92], [-8.16, 1.92, 33.36], [-9.95, 6.95, 33.47], [-9.05, 4.44, 31.97], [-0.15, 1.91, 31.97], [-9.97, 6.94, 30.49], [-8.15, 1.91, 30.56], [-0.15, 1.97, 29.14], [-9.12, 4.42, 29.2], [-8.15, 1.93, 27.72], [-10.07, 6.88, 27.74], [-8.97, 4.38, 26.49], [-10.66, 1.9, 26.46]], "relaxed_positions_A": [[-3.68, 3.76, 6.95], [-1.68, 0.02, 6.96], [-10.69, 5.67, 7.86], [-2.69, 5.67, 7.88], [-2.68, 1.89, 7.92], [-0.23, 7.54, 8.05], [-10.48, 3.8, 8.05], [-10.68, 1.89, 7.99], [-1.45, 3.82, 9.06], [-3.92, 7.51, 9.07], [-1.21, 7.5, 9.56], [-4.16, 3.83, 9.56], [-2.67, 1.89, 10.54], [-10.68, 1.89, 10.65], [-10.69, 5.67, 10.67], [-2.68, 3.77, 10.64], [-2.67, 0.01, 10.65], [-2.69, 5.67, 10.74], [-4.12, 0.08, 11.86], [-1.23, 3.7, 11.86], [-3.88, 3.69, 12.13], [-1.47, 0.09, 12.13], [-0.02, 5.67, 13.17], [-2.68, 5.67, 13.32], [-2.67, 1.89, 13.32], [-0.02, 7.56, 13.32], [-0.01, 3.78, 13.32], [-0.01, 1.89, 13.47], [-1.42, 3.89, 14.58], [-3.95, 7.45, 14.58], [-1.28, 7.45, 14.73], [-4.09, 3.89, 14.73], [-2.67, 1.89, 15.85], [-0.01, 1.89, 16.0], [-0.02, 5.67, 16.0], [-2.68, 3.78, 16.0], [-2.69, 7.56, 16.0], [-2.68, 5.67, 16.15], [-4.08, 0.11, 17.26], [-1.27, 3.67, 17.26], [-3.94, 3.67, 17.41], [-1.41, 0.11, 17.41], [-0.02, 5.67, 18.52], [-2.68, 5.67, 18.67], [-2.67, 1.89, 18.67], [-0.02, 7.56, 18.67], [-0.01, 3.78, 18.67], [-0.01, 1.89, 18.82], [-1.46, 3.87, 19.9], [-3.91, 7.46, 19.9], [-1.25, 7.47, 20.15], [-4.13, 3.87, 20.14], [-2.68, 1.89, 21.24], [-0.03, 1.89, 21.34], [-0.02, 5.66, 21.35], [-2.68, 3.78, 21.37], [-2.68, 0.01, 21.37], [-2.69, 5.67, 21.48], [-4.13, 0.06, 22.52], [-1.23, 3.71, 22.53], [-3.9, 3.69, 22.94], [-1.47, 0.09, 22.94], [-10.69, 5.68, 23.92], [-2.7, 5.67, 24.03], [-2.69, 1.89, 24.23], [-5.26, 7.54, 23.97], [-0.13, 3.8, 23.98], [-5.36, 1.86, 24.12], [-1.57, 3.87, 25.15], [-3.83, 7.46, 25.17], [-9.02, 3.76, 6.95], [-7.02, 0.02, 6.96], [-5.35, 5.67, 7.86], [-8.03, 5.67, 7.88], [-8.02, 1.89, 7.92], [-5.57, 7.54, 8.05], [-5.14, 3.8, 8.05], [-5.34, 1.89, 7.99], [-6.79, 3.82, 9.06], [-9.26, 7.51, 9.07], [-6.55, 7.5, 9.56], [-9.5, 3.83, 9.56], [-8.01, 1.89, 10.54], [-5.34, 1.89, 10.65], [-5.35, 5.67, 10.67], [-8.02, 3.77, 10.64], [-8.01, 0.01, 10.65], [-8.03, 5.67, 10.74], [-9.46, 0.08, 11.86], [-6.57, 3.7, 11.86], [-9.22, 3.69, 12.13], [-6.81, 0.09, 12.13], [-5.35, 5.67, 13.17], [-8.02, 5.67, 13.32], [-8.01, 1.89, 13.32], [-5.36, 7.56, 13.32], [-5.35, 3.78, 13.32], [-5.34, 1.89, 13.47], [-6.76, 3.89, 14.58], [-9.29, 7.45, 14.58], [-6.62, 7.45, 14.73], [-9.43, 3.89, 14.73], [-8.01, 1.89, 15.85], [-5.34, 1.89, 16.0], [-5.35, 5.67, 16.0], [-8.02, 3.78, 16.0], [-8.03, 7.56, 16.0], [-8.02, 5.67, 16.15], [-9.42, 0.11, 17.26], [-6.61, 3.67, 17.26], [-9.28, 3.67, 17.41], [-6.75, 0.11, 17.41], [-5.35, 5.67, 18.52], [-8.02, 5.67, 18.67], [-8.01, 1.89, 18.67], [-5.36, 7.56, 18.67], [-5.35, 3.78, 18.67], [-5.34, 1.89, 18.82], [-6.8, 3.87, 19.88], [-9.25, 7.47, 19.88], [-6.59, 7.48, 20.13], [-9.46, 3.86, 20.12], [-8.02, 1.89, 21.25], [-5.33, 1.89, 21.34], [-5.36, 5.67, 21.35], [-8.01, 3.78, 21.33], [-8.05, 7.55, 21.34], [-8.03, 5.67, 21.43], [-9.51, 0.07, 22.47], [-6.54, 3.72, 22.48], [-9.26, 3.73, 22.86], [-6.79, 0.05, 22.86], [-5.39, 5.67, 23.92], [-8.03, 5.66, 24.0], [-8.03, 1.89, 24.0], [-10.57, 7.55, 24.01], [-5.5, 3.78, 24.02], [-10.69, 1.91, 24.13], [-7.04, 3.75, 25.03], [-9.02, 0.03, 25.03], [-2.78, 1.91, 36.26], [-1.01, 4.42, 36.08], [-3.72, 4.36, 34.94], [-1.86, 7.0, 34.94], [-1.01, 4.43, 33.38], [-2.78, 1.9, 33.48], [-1.9, 6.95, 31.99], [-3.68, 4.42, 31.98], [-2.78, 1.9, 30.56], [-1.04, 4.41, 30.53], [-3.62, 4.49, 29.17], [-1.96, 6.88, 29.16], [-1.08, 4.4, 27.44], [-2.79, 1.9, 27.76], [-1.6, 7.35, 26.46], [-4.02, 4.0, 26.49], [-6.34, 4.43, 36.26], [-4.58, 6.94, 36.08], [-7.29, 6.88, 34.94], [-5.41, 1.96, 34.94], [-4.58, 6.94, 33.38], [-6.35, 4.42, 33.48], [-5.45, 1.91, 31.99], [-7.25, 6.94, 31.98], [-6.34, 4.44, 30.5], [-4.53, 6.95, 30.52], [-7.11, 7.01, 29.24], [-5.43, 1.89, 29.14], [-4.5, 6.93, 27.42], [-6.35, 4.54, 27.7], [-5.61, 1.85, 26.45], [-7.43, 6.92, 26.58], [-9.91, 6.95, 36.26], [-8.13, 1.9, 36.08], [-0.15, 1.84, 34.94], [-8.98, 4.48, 34.94], [-8.13, 1.91, 33.38], [-9.91, 6.94, 33.48], [-9.02, 4.43, 31.99], [-0.12, 1.9, 31.98], [-9.92, 6.92, 30.5], [-8.12, 1.91, 30.6], [-0.14, 1.92, 29.14], [-9.13, 4.37, 29.23], [-8.11, 1.9, 27.76], [-9.96, 6.83, 27.69], [-8.9, 4.41, 26.54], [-10.58, 1.9, 26.45]], "largest_force_eV_per_A": 0.033}, "notes_on_the_results": {"warnings": ["LaAlO₃'s bare levels, and so the dipole, are those of its partly filled plane, and may be far from a real surface's. So may the line-up, where the crystals hardly bond."]}, "run_times": ["structure search with the learned potential PET-MAD and D3 (188 atoms): 1,270 s on 16 vCPUs (AMD EPYC).", "r²SCAN+rVV10 potentials and edges of a bulk crystal in our DFT code (10 atoms): 9 s on 16 vCPUs (Intel Xeon).", "HSE06 band edges of a bulk crystal in our DFT code (10 atoms): 6 s on 16 vCPUs (AMD EPYC).", "r²SCAN+rVV10 relaxation of a slab in our DFT code, 7 runs (48 to 188 atoms): 32 to 738 s each on 16 vCPUs (AMD EPYC, Intel Xeon).", "r²SCAN+rVV10 single point of a slab in our DFT code, 7 runs (48 to 188 atoms): 49 to 630 s each on 16 vCPUs (AMD EPYC, Intel Xeon)."]}